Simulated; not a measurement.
{"property": "local vibrational modes of a defect", "host": "zinc-blende GaP", "formula": "GaP", "defect": "Si on a site of Ga paired with Zn on a site of Ga", "symbol": "Si_Ga–Zn_Ga", "charge": "0", "space_group_of_the_host": "F-43m", "series": ["Local modes of Si on a site of Ga paired with another defect, in zinc-blende GaP", "Local modes of Si_Ga–Zn_Ga in zinc-blende GaP, by charge", "Local modes of Si_Ga–Zn_Ga(0) across hosts"], "method": "Every value is calculated by DFT, and not measured, in the plane-wave PAW program VASP 6.6.1, and is in the meta-GGA r²SCAN unless it's under another method's name. The cell has 64 sites, on the lattice of r²SCAN in our DFT code, with a shifted 2×2×2 k-mesh, a cutoff of 500 eV and the PAW files Ga_d_GW, P_GW, Si and Zn_GW. Each run began with a rough one in PBEsol. The form and spin that it starts from were the lowest at this charge in HSE06, in a search of many sites, shapes and spins in our DFT code, on an earlier build, in which this charge is stable for some Fermi levels. That leaves out states whose carrier spreads into the host's bands. Such a search misses a lower form in about 4% of cases. r²SCAN relaxed that start, and moved the light atom (Si#1) by ±0.02 Å along three axes. The other force constants began as the perfect supercell's in r²SCAN, with guessed springs for new bonds. Those that a local mode needs were then calculated, by further moves along it, until at least 95% of it lay along calculated moves. That analysis is by our own code. To compare methods, r²SCAN, the screened hybrid HSE06 and the GGAs PBEsol and RPBE were each set to relax the defect in a cell of 64 sites with one k-point, and to move it there along the highest of those modes, up to three (only the highest of a degenerate set), allowing for a small change in their shape. All keep that one lattice. Each method's own would change its values. There is no dispersion term, spin–orbit coupling, temperature or zero-point expansion of the lattice.", "lab_check": "For modes of heavier atoms, r²SCAN passed a check against 45 measured lines in semiconductors, with none in an oxide. It found no mode for one. Its harmonic values of the rest were 2.0% off on average and 9% at worst, and its changes between defects in one host were 8% off, with the right sign in 269 of the 270 that were over 3%. HSE06 was about 2% off, and PBEsol and RPBE 3 to 4% too low. Over both H and heavier atoms, 45 isotope shifts were 4.6% off. Most of the measured lines were read in abstracts, reviews and tables, and no mode in a gap of the host's bands was among them.", "known_error": "No larger cell was tried in this host. In silicon, a cell of this size with this k-mesh mostly gave wavenumbers up to 3% lower than one of 216 sites, and another structure for H beside Pt or Ag. Harder PAW files at 950 eV changed 115 defects' modes by 0.5% on average and 7% at most. Moving every atom changed three defects' by at most 0.2%. A mode near a band's edge can count as local in one cell and not in another, and one can be missed if it's weakly localised, above all in a gap, or if it lies mostly on a displaced neighbour. Under 1,000 cm⁻¹ HSE06's values, which come from its forces, are now and then rough. ", "definitions": "A local mode here lies outside the perfect crystal's phonon bands (over 1% above their top, or in a gap and 2.5% clear of them), and has at least 30% of its kinetic energy on the light atoms and their neighbours. The defect's other atoms may have modes of their own, which are given apart, and only where they were calculated and lie over 2% above the bands. The point group is that of the atoms within about 3 Å of the defect, to 0.05 Å. Modes that it makes degenerate are given as one, at their mean, since the cell's shape and its k-points can split them, and can lower the point group too. Wavenumbers are harmonic unless they're called anharmonic, and are for each element's commonest isotope. Whether a mode shows in infrared absorption or Raman scattering isn't calculated. A light atom's force constants and own wavenumbers are with every other atom held, along its three principal axes, and aren't lines of a spectrum. Its quartiles are those of the wavenumbers among which its kinetic energy along that axis is shared once all atoms move. Inside the host's bands these are rough, since they rest mostly on the perfect crystal's force constants, and are no sharp lines. A small v is a vacancy.", "structure_in_r²SCAN": {"shape": "One Zn lies on a 4-fold site of Ga, with 4 P at 2.34 to 2.39 Å. One Si lies on a 4-fold site of Ga, with 4 P at 2.26 to 2.29 Å. Those two atoms are 3.84 Å apart.", "point_group": "Cs", "atoms_Å": {"Si#1": "0.000 0.000 0.000", "P#2": "-1.314 1.315 -1.288", "P#3": "1.332 -1.333 -1.297", "P#4": "1.320 1.315 1.339", "P#5": "-1.315 -1.320 1.339", "Zn#6": "-2.716 2.716 0.041"}, "largest_force_left_eV/Å": 0.009}, "electrons_in_r²SCAN": {"net_spin_μB": 0, "least_gap_within_one_spin_at_the_k_point_eV": 2.16, "energies_of_other_net_spins_above_it_unrelaxed_with_64_sites_and_one_k_point_eV": {"2 μB": 2.11}}, "top_of_the_host's_phonon_bands_in_r²SCAN": "398 cm⁻¹, from the force constants of a perfect cell of 216 sites. Those lack the long-range field of the longest longitudinal optical waves, which may lie higher, or in a gap. Without that field a gap among the optical bands can also close, and a mode in it then isn't listed.", "local_modes": [{"r²SCAN_wavenumber_cm⁻¹": 467, "degeneracy": 1, "lies": "18% above the host's phonon bands", "motion": "It mainly stretches P#2–Si#1.", "shares_of_its_kinetic_energy": {"Si#1": 0.56, "P#2": 0.29, "P#3": 0.07, "P#4": 0.02, "P#5": 0.02}, "moves_for_a_longest_of_1": {"Si#1": "0.65 -0.65 0.40", "P#2": "-0.39 0.39 -0.40", "P#3": "-0.23 0.23 0.10", "P#4": "-0.14 0.02 -0.11", "P#5": "-0.02 0.14 -0.11"}, "changes_of_bonds_with_those_moves": {"Si#1–P#2": 1.66, "Si#1–P#3": -0.85, "Si#1–P#5": -0.36, "Si#1–P#4": -0.37}, "direction_of_Si#1's_move": "12° from a ⟨111⟩ direction", "isotopes_in_r²SCAN": [{"change": "³⁰Si in place of ²⁸Si at Si#1", "wavenumber_cm⁻¹": 459, "shift_cm⁻¹": -8.8}], "by_method_with_64_sites_and_one_k_point_cm⁻¹": {"r²SCAN": 465, "HSE06": 474, "PBEsol": 455, "RPBE": 467}, "methods'_range_as_%_of_their_mean": 4.0}, {"r²SCAN_wavenumber_cm⁻¹": 452, "degeneracy": 1, "lies": "14% above the host's phonon bands", "shares_of_its_kinetic_energy": {"Si#1": 0.54, "P#3": 0.23, "P#5": 0.09, "P#4": 0.08, "P#2": 0.02}, "moves_for_a_longest_of_1": {"Si#1": "-0.29 0.27 0.92", "P#2": "-0.05 0.04 -0.17", "P#3": "0.33 -0.33 -0.40", "P#4": "-0.12 -0.19 -0.29", "P#5": "0.20 0.13 -0.29"}, "changes_of_bonds_with_those_moves": {"Si#1–P#2": 0.34, "Si#1–P#3": 1.46, "Si#1–P#5": -0.91, "Si#1–P#4": -0.87}, "direction_of_Si#1's_move": "23° from a ⟨100⟩ direction", "isotopes_in_r²SCAN": [{"change": "³⁰Si in place of ²⁸Si at Si#1", "wavenumber_cm⁻¹": 444, "shift_cm⁻¹": -8.1}], "by_method_with_64_sites_and_one_k_point_cm⁻¹": {"r²SCAN": 452, "HSE06": 463, "PBEsol": 443, "RPBE": 454}, "methods'_range_as_%_of_their_mean": 4.4}, {"r²SCAN_wavenumber_cm⁻¹": 448, "degeneracy": 1, "lies": "13% above the host's phonon bands", "shares_of_its_kinetic_energy": {"Si#1": 0.54, "P#4": 0.19, "P#5": 0.19}, "moves_for_a_longest_of_1": {"Si#1": "-0.70 -0.71 -0.01", "P#2": "0.12 0.11 0.00", "P#3": "0.10 0.11 0.01", "P#4": "0.36 0.35 0.25", "P#5": "0.34 0.36 -0.25"}, "changes_of_bonds_with_those_moves": {"Si#1–P#5": -1.36, "Si#1–P#4": 1.37}, "direction_of_Si#1's_move": "1° from a ⟨110⟩ direction", "isotopes_in_r²SCAN": [{"change": "³⁰Si in place of ²⁸Si at Si#1", "wavenumber_cm⁻¹": 440, "shift_cm⁻¹": -8.1}], "by_method_with_64_sites_and_one_k_point_cm⁻¹": {"r²SCAN": 450, "HSE06": 460, "PBEsol": 441, "RPBE": 451}, "methods'_range_as_%_of_their_mean": 4.2}], "light_atoms_in_r²SCAN": [{"atom": "Si#1", "neighbours_Å": {"P#2": 2.262, "P#3": 2.288, "P#5": 2.295, "P#4": 2.295}, "principal_axes": [{"axis": "-0.64 0.64 -0.42", "force_constant_eV/Å²": 14.8, "own_wavenumber_cm⁻¹": 380, "quartiles_cm⁻¹": [240, 470, 470]}, {"axis": "-0.31 0.29 0.91", "force_constant_eV/Å²": 13.8, "own_wavenumber_cm⁻¹": 366, "quartiles_cm⁻¹": [240, 450, 450]}, {"axis": "0.70 0.71 0.01", "force_constant_eV/Å²": 13.6, "own_wavenumber_cm⁻¹": 364, "quartiles_cm⁻¹": [240, 450, 450]}]}], "bonds_by_method_with_64_sites_and_one_k_point_Å": {"mean from Si#1 to P#2, P#3, P#5 and P#4": {"r²SCAN": 2.285, "HSE06": 2.28, "PBEsol": 2.291, "RPBE": 2.28}}, "host_crystal": {"primitive_cell_Å": ["2.7260 -2.7260 0.0000", "-2.7260 0.0000 -2.7260", "2.7260 2.7260 0.0000"], "supercell_matrices": {"64 sites": [[-2, -4, -2], [-2, 0, 2], [-2, 0, -2]]}}, "run_times": ["r²SCAN relaxation, force constants and local modes, in VASP, in the small cell, on a 2×2×2 k-mesh (64 atoms): 4,960 s on 32 vCPUs (AMD EPYC).", "r²SCAN relaxation and displacements, in VASP, in the small cell (64 atoms): 725 s on 16 vCPUs (Intel Xeon).", "HSE06 relaxation and displacements, in VASP, in the small cell (64 atoms): 1,851 s on 32 vCPUs (AMD EPYC).", "PBEsol relaxation and displacements, in VASP, in the small cell (64 atoms): 271 s on 16 vCPUs (Intel Xeon).", "RPBE relaxation and displacements, in VASP, in the small cell (64 atoms): 394 s on 16 vCPUs (Intel Xeon).", "r²SCAN single point at another spin, in VASP, in the small cell (64 atoms): 146 s on 16 vCPUs (Intel Xeon)."]}